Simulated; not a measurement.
{"formula": "RbBa4P3O", "space_group": "I4/mcm", "property": "orbital make-up of the electronic states", "method": {"name": "r²SCAN+rVV10, with Löwdin's projections of the states", "program": "our DFT code", "known_error": "In our tests on 61 crystals, our DFT code and VASP agreed within 0.05 eV on a centre and 1 point on a share nine times in ten, but another choice of orbitals often changes a share by 10 to 60% of itself, and typically moves a centre by 0.1 eV, or by 0.3 for an early metal's d and 0.7 for a metal's p."}, "notes": ["Our DFT code projects the states on free atoms' orbitals, made orthogonal by Löwdin's method, and our own script averages over energy, so counts and shares are approximate.", "A shell's centre is the mean energy of the middle 80% of its filled states, over all its element's atoms, and its marks are the means around their 10% and 90% points. Its count includes its share of the bonds, so a formally empty shell has one too.", "What a shell has below the lowest energy that is counted, as in the 2s bands of N, O and F, is left out, so its count can be short.", "Energies are from the valence-band top, and states are counted down to −12 eV, or −17 for Rb 4p and Ba 5p. A shell may have gaps between its marks, so its centre is a mean and needn't be a level. Weight in a distant band can pull a mark far out, and the centre too.", "The shares of the highest filled and the lowest empty state are means over any states that are degenerate with them. Those within 0.3 eV can differ, since a flatter band nearby can outweigh that state.", "The rest of the states lies in shells that aren't named, such as most elements' outer s, or in no orbital, as between the atoms. Most metals' empty p shells aren't projected on, so their neighbours' counts and shares take in part of that weight.", "The empty d shell of Ba is projected on for the shares, and not for the counts.", "The d shell of Ba is wide enough to take in part of the neighbours' states, so its weight in the filled states can be too high.", "These states are calculated without spin–orbit coupling, which would split Ba 5p and Rb 4p.", "The remaining notes are on the crystal's structure and ground state.", "The gap in r²SCAN+rVV10 is typically 20 to 30% too narrow, by our tests."], "values": {"filled_shells": {"Rb 4p": {"electrons_per_atom": 6.0, "centre_eV": -12.21, "lower_mark_eV": -12.6, "upper_mark_eV": -12.1}, "Ba 5p": {"electrons_per_atom": 5.9, "centre_eV": -13.23, "lower_mark_eV": -13.8, "upper_mark_eV": -12.4}, "P 3p": {"electrons_per_atom": 4.5, "centre_eV": -1.56, "lower_mark_eV": -3.1, "upper_mark_eV": -0.5}, "O 2p": {"electrons_per_atom": 5.2, "centre_eV": -2.95, "lower_mark_eV": -3.3, "upper_mark_eV": -2.5}}, "shares_within_0.3_eV_of_the_valence_band_top_percent": {"P 3p": 77, "Ba 5d": 16, "the rest": 7}, "shares_within_0.3_eV_of_the_conduction_band_bottom_percent": {"Ba 5d": 69, "P 3p": 14, "O 2p": 2, "the rest": 16}, "shares_of_the_highest_filled_state_percent": {"P 3p": 83, "Ba 5d": 11, "the rest": 6}, "shares_of_the_lowest_empty_state_percent": {"Ba 5d": 69, "P 3p": 12, "O 2p": 2, "the rest": 17}}, "structure": {"cell": {"a": 8.273, "c": 15.592}, "sites": [["Rb", "4c", 0, 0, 0], ["Ba", "16l", 0.1683, 0.6683, 0.1495], ["P", "4a", 0, 0, 0.25], ["P", "8h", 0.4029, 0.9029, 0], ["O", "4b", 0, 0.5, 0.25]], "relaxed_in": "r²SCAN+rVV10", "starting_structure": "a guess, made by putting other elements into another crystal's structure, and relaxing or resizing it with learned potentials"}, "ground_state": {"method": "r²SCAN+rVV10", "program": "our DFT code", "energy_above_hull_meV_per_atom": 0, "magnetic_order": "none"}, "notes_on_the_results": {"notes": ["The highest energy at which Rb 4p holds most of the states is −12.10 eV, and the next band begins 1.15 eV above that. The highest energy at which Ba 5p holds most of the states is −12.45 eV, and the next band begins 0.15 eV above that."]}, "run_times": {"this_property": ["Our DFT code, r²SCAN+rVV10 single point with density of states, 2 runs (18 atoms, 4×4×4 k-mesh, 8×8×8 k-mesh for the density of states): 61 to 64 s each on 16 vCPUs (Intel Xeon).", "Of these, the runs added for the analysis of the shells (methods run: r²SCAN+rVV10) used 17 vCPU-minutes.", "Of these, the runs added for the analysis of the band edges (methods run: r²SCAN+rVV10) used 16 vCPU-minutes.", "A calculation may also rest on runs that weren't added for it."]}}